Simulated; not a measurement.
{"series": "Selective deposition: Ru(tmm)(CO)₃ [tricarbonyl(trimethylenemethane)ruthenium] on a layer of SiMe₂(tBu)(NMe₂) [(tert-butyl)(dimethylamino)dimethylsilane] on each surface", "what_changes": "the surface", "about": "These values are gathered from the members' own records, and the series may have further members that aren't given here. A pair of members is compared in the methods that have both. The methods disagree on it if two put it in opposite orders, each by more than any stated margin, and it's otherwise too close to tell if one is within that margin. Signs are counted likewise. A percentage is null where the mean size is within the margin. Agreement between methods doesn't show that they're right.", "quantities": [{"quantity": "the whole precursor's adsorption energy on the full layer, in eV", "methods_and_checks": ["Plane-wave PAW DFT on slabs in the DFT code. Learned potentials proposed the structures, r²SCAN+rVV10 converged them, and any other method is a single point on those. Energies have no zero-point terms. Each member has the fastest of its searched reactions, by transition-state theory at 250 °C and 10 Pa, so the sort can change along the series. A product can fall back until its by-product leaves, or until a further step uses it up, which is assumed to take a second. An H atom that splits off an arriving molecule on a metal is assumed not to return. The layer is one packing in a small periodic cell, on an ideal slab, and a missing molecule repeats in every cell. A real layer has a range of gaps, and boundaries and dirt, and can spread aside to make room. A co-reactant can also change it, as by hydrolysing a silane's remaining ligands. So these numbers don't say whether a real film grows. No barrier in a layer has been checked against a measurement. Forty cases on layers were searched again, from another seed and with twice the effort. In r²SCAN+rVV10, 76 bound states moved by 0.06 eV on average (5% of the binding), and three were lower by 0.2 to 0.9 eV. 126 reactions' tops moved by 0.15 eV (13% of their mean distance from the gas's level): 12 were lower by 0.2 to 1.3 eV, and 14 higher by 0.2 to 1.0. So the fastest rate at 250 °C moved over a hundredfold on 17 of 75 faces. Both searches share their potentials and their rules for sites, and can miss the same path. These are calculated steps on ideal slabs, and no forecast of whether or where a film grows, even where the methods agree. A rule that we built on such steps called 22 of 50 published cases of selective deposition rightly (44%), where always saying “no selectivity” gets 25."], "members": [{"member": "amorphous SiO₂ with 4.1 OH per nm²", "r²SCAN+rVV10": -0.65, "rev-vdW-DF2": -0.58, "optB88-vdW": -0.91, "HSE06-D3(BJ)": -0.69, "ωB97M-V": -0.74}, {"member": "bare Ru(0001)", "note": "It binds more strongly beyond a barrier to its entry.", "r²SCAN+rVV10": -0.63, "rev-vdW-DF2": -0.54, "optB88-vdW": -0.79}, {"member": "methylated amorphous SiO₂ (a model of SiOCH), with 2.8 Si–CH₃ and 1.4 OH per nm²", "r²SCAN+rVV10": -0.58, "rev-vdW-DF2": -0.52, "optB88-vdW": -0.77, "HSE06-D3(BJ)": -0.64, "ωB97M-V": -0.63}], "agreement": {"margin": 0.1, "all methods": {"on_each_member's_sign": {"agree": 3, "disagree": 0}, "on_each_pair's_order": {"agree": 0, "disagree": 0, "too_close_to_tell": 3}}, "rev-vdW-DF2 against r²SCAN+rVV10": {"on_each_member's_sign": {"agree": 3, "disagree": 0}, "on_each_pair's_order": {"agree": 0, "disagree": 0, "too_close_to_tell": 3}, "mean_difference": 0.0733, "mean_absolute_difference_as_percent_of_the_mean_size": 11.8, "mean_absolute_difference_in_changes_between_members_as_percent_of_their_mean_size": null}, "optB88-vdW against r²SCAN+rVV10": {"on_each_member's_sign": {"agree": 3, "disagree": 0}, "on_each_pair's_order": {"agree": 0, "disagree": 0, "too_close_to_tell": 3}, "mean_difference": -0.203, "mean_absolute_difference_as_percent_of_the_mean_size": 32.8, "mean_absolute_difference_in_changes_between_members_as_percent_of_their_mean_size": null}, "HSE06-D3(BJ) against r²SCAN+rVV10": {"on_each_member's_sign": {"agree": 2, "disagree": 0}, "on_each_pair's_order": {"agree": 0, "disagree": 0, "too_close_to_tell": 1}, "mean_difference": -0.05, "mean_absolute_difference_as_percent_of_the_mean_size": 8.1, "mean_absolute_difference_in_changes_between_members_as_percent_of_their_mean_size": null}, "ωB97M-V against r²SCAN+rVV10": {"on_each_member's_sign": {"agree": 2, "disagree": 0}, "on_each_pair's_order": {"agree": 0, "disagree": 0, "too_close_to_tell": 1}, "mean_difference": -0.07, "mean_absolute_difference_as_percent_of_the_mean_size": 11.4, "mean_absolute_difference_in_changes_between_members_as_percent_of_their_mean_size": null}}}, {"quantity": "the energy of the fastest reaction's top on the full layer, from the reactants, in eV", "methods_and_checks": ["Plane-wave PAW DFT on slabs in the DFT code. Learned potentials proposed the structures, r²SCAN+rVV10 converged them, and any other method is a single point on those. Energies have no zero-point terms. Each member has the fastest of its searched reactions, by transition-state theory at 250 °C and 10 Pa, so the sort can change along the series. A product can fall back until its by-product leaves, or until a further step uses it up, which is assumed to take a second. An H atom that splits off an arriving molecule on a metal is assumed not to return. The layer is one packing in a small periodic cell, on an ideal slab, and a missing molecule repeats in every cell. A real layer has a range of gaps, and boundaries and dirt, and can spread aside to make room. A co-reactant can also change it, as by hydrolysing a silane's remaining ligands. So these numbers don't say whether a real film grows. No barrier in a layer has been checked against a measurement. Forty cases on layers were searched again, from another seed and with twice the effort. In r²SCAN+rVV10, 76 bound states moved by 0.06 eV on average (5% of the binding), and three were lower by 0.2 to 0.9 eV. 126 reactions' tops moved by 0.15 eV (13% of their mean distance from the gas's level): 12 were lower by 0.2 to 1.3 eV, and 14 higher by 0.2 to 1.0. So the fastest rate at 250 °C moved over a hundredfold on 17 of 75 faces. Both searches share their potentials and their rules for sites, and can miss the same path. These are calculated steps on ideal slabs, and no forecast of whether or where a film grows, even where the methods agree. A rule that we built on such steps called 22 of 50 published cases of selective deposition rightly (44%), where always saying “no selectivity” gets 25."], "members": [{"member": "amorphous SiO₂ with 4.1 OH per nm²", "note": "Ru(tmm)(CO)₃ → Ru(tmm)(CO)₂* + CO. Its top is a constrained structure, and no saddle.", "r²SCAN+rVV10": 1.57, "rev-vdW-DF2": 1.69, "optB88-vdW": 1.24, "HSE06-D3(BJ)": 1.55, "ωB97M-V": 1.18}, {"member": "bare Ru(0001)", "note": "Ru(tmm)(CO)₃ → C₇H₅O₃Ru* + H*, by C–H scission. Somewhere on its path inhibitors have moved across the face, with no barrier calculated for that.", "r²SCAN+rVV10": 0.76, "rev-vdW-DF2": 1.14, "optB88-vdW": 1.01}, {"member": "methylated amorphous SiO₂ (a model of SiOCH), with 2.8 Si–CH₃ and 1.4 OH per nm²", "note": "O–H* + Ru(tmm)(CO)₃ → O–Ru(CO)₃(tmm·H)*.", "r²SCAN+rVV10": 1.21, "rev-vdW-DF2": 1.31, "optB88-vdW": 0.98, "HSE06-D3(BJ)": 1.25, "ωB97M-V": 1.33}], "agreement": {"margin": 0.1, "all methods": {"on_each_member's_sign": {"agree": 3, "disagree": 0}, "on_each_pair's_order": {"agree": 1, "disagree": 1, "too_close_to_tell": 1}}, "rev-vdW-DF2 against r²SCAN+rVV10": {"on_each_member's_sign": {"agree": 3, "disagree": 0}, "on_each_pair's_order": {"agree": 3, "disagree": 0}, "mean_difference": 0.2, "mean_absolute_difference_as_percent_of_the_mean_size": 16.9, "mean_absolute_difference_in_changes_between_members_as_percent_of_their_mean_size": 34.6}, "optB88-vdW against r²SCAN+rVV10": {"on_each_member's_sign": {"agree": 3, "disagree": 0}, "on_each_pair's_order": {"agree": 2, "disagree": 0, "too_close_to_tell": 1}, "mean_difference": -0.103, "mean_absolute_difference_as_percent_of_the_mean_size": 22.9, "mean_absolute_difference_in_changes_between_members_as_percent_of_their_mean_size": 71.6}, "HSE06-D3(BJ) against r²SCAN+rVV10": {"on_each_member's_sign": {"agree": 2, "disagree": 0}, "on_each_pair's_order": {"agree": 1, "disagree": 0}, "mean_difference": 0.01, "mean_absolute_difference_as_percent_of_the_mean_size": 2.2, "mean_absolute_difference_in_changes_between_members_as_percent_of_their_mean_size": 16.7}, "ωB97M-V against r²SCAN+rVV10": {"on_each_member's_sign": {"agree": 2, "disagree": 0}, "on_each_pair's_order": {"agree": 0, "disagree": 1}, "mean_difference": -0.135, "mean_absolute_difference_as_percent_of_the_mean_size": 18.3, "mean_absolute_difference_in_changes_between_members_as_percent_of_their_mean_size": 141.7}}}, {"quantity": "the whole precursor's adsorption energy on the layer with one molecule missing, in eV", "methods_and_checks": ["Plane-wave PAW DFT on slabs in the DFT code. Learned potentials proposed the structures, r²SCAN+rVV10 converged them, and any other method is a single point on those. Energies have no zero-point terms. Each member has the fastest of its searched reactions, by transition-state theory at 250 °C and 10 Pa, so the sort can change along the series. A product can fall back until its by-product leaves, or until a further step uses it up, which is assumed to take a second. An H atom that splits off an arriving molecule on a metal is assumed not to return. The layer is one packing in a small periodic cell, on an ideal slab, and a missing molecule repeats in every cell. A real layer has a range of gaps, and boundaries and dirt, and can spread aside to make room. A co-reactant can also change it, as by hydrolysing a silane's remaining ligands. So these numbers don't say whether a real film grows. No barrier in a layer has been checked against a measurement. Forty cases on layers were searched again, from another seed and with twice the effort. In r²SCAN+rVV10, 76 bound states moved by 0.06 eV on average (5% of the binding), and three were lower by 0.2 to 0.9 eV. 126 reactions' tops moved by 0.15 eV (13% of their mean distance from the gas's level): 12 were lower by 0.2 to 1.3 eV, and 14 higher by 0.2 to 1.0. So the fastest rate at 250 °C moved over a hundredfold on 17 of 75 faces. Both searches share their potentials and their rules for sites, and can miss the same path. These are calculated steps on ideal slabs, and no forecast of whether or where a film grows, even where the methods agree. A rule that we built on such steps called 22 of 50 published cases of selective deposition rightly (44%), where always saying “no selectivity” gets 25."], "members": [{"member": "amorphous SiO₂ with 4.1 OH per nm²", "r²SCAN+rVV10": -0.66, "rev-vdW-DF2": -0.56, "optB88-vdW": -0.88, "HSE06-D3(BJ)": -0.69, "ωB97M-V": -0.75}, {"member": "bare Ru(0001)", "r²SCAN+rVV10": -3.33, "rev-vdW-DF2": -2.72, "optB88-vdW": -2.54}], "agreement": {"margin": 0.1, "all methods": {"on_each_member's_sign": {"agree": 2, "disagree": 0}, "on_each_pair's_order": {"agree": 1, "disagree": 0}}, "rev-vdW-DF2 against r²SCAN+rVV10": {"on_each_member's_sign": {"agree": 2, "disagree": 0}, "on_each_pair's_order": {"agree": 1, "disagree": 0}, "mean_difference": 0.355, "mean_absolute_difference_as_percent_of_the_mean_size": 17.8, "mean_absolute_difference_in_changes_between_members_as_percent_of_their_mean_size": 19.1}, "optB88-vdW against r²SCAN+rVV10": {"on_each_member's_sign": {"agree": 2, "disagree": 0}, "on_each_pair's_order": {"agree": 1, "disagree": 0}, "mean_difference": 0.285, "mean_absolute_difference_as_percent_of_the_mean_size": 25.3, "mean_absolute_difference_in_changes_between_members_as_percent_of_their_mean_size": 37.8}}}]}